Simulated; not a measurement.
{"reaction": "Nb(N(CH3)2)5 + SiH4 → Nb(N(CH3)2)4(SiH3) + HN(CH3)2", "what": "Silylation in the gas: the SiH3 of SiH4 takes the place of N(CH3)2 on Nb, and that leaves with its H.", "about": "One reaction of two uncharged molecules in the gas. The first is a precursor for atomic layer or chemical vapour deposition, a fragment of one or the product of its earlier exchanges, and the other a co-reactant, etchant, by-product or radical that it may meet. Such reactions run where doses overlap, and are only analogues of those on a surface. The reaction was listed by rule, so the same pair may react faster in another way, and its molecules may never have been made. Each is taken as a monomer, though some, such as BH3 and many of Al's, dimerise. Formulas show which atoms are joined, and no multiple bonds.", "method": {"program": "PySCF 2.15.1, in Gaussian basis sets with density fitting. Elements beyond Kr have scalar-relativistic core potentials, and lighter ones no relativity.", "search": "The learned potential OrbMol-v2 searched each molecule's shapes, conformers and spins. It sought the path from random guesses with the bonds half made, and by drawing the free molecules together, and followed each saddle down on both sides. Isomers of one complex are taken to interconvert freely.", "structures": "The lowest few forms of each molecule and the lowest path's saddles were relaxed in ωB97X-D3(BJ), in def2-TZVP with def2-SVP on C and H. So were that path's intermediates, and the reactants' complex and the deepest one where the potential binds them by over 34 kJ/mol, in one whole spin. That functional also gave the harmonic vibrations (by finite differences), the dipoles, the Mayer bond orders and the Hirshfeld charges, whose free atoms are spherical, spin-restricted Hartree–Fock ones.", "energies": "Single points on those structures in def2-TZVPD, with no counterpoise correction. ωB97M-V is the main method, and each molecule has the spin that is lowest in it. Open shells are unrestricted, and so is a singlet saddle, pair's complex or molecule with a partly filled d shell, where ωB97X-D3(BJ) finds that lower. Those states were tested for stability only in that functional, from which the others start. The d⁰ molecules of Cr, Ru and Os were tested too, unless a doubt says otherwise, but are taken as open shells only where all four functionals prefer that by 8 kJ/mol or more, since exact exchange favours it. Other singlet molecules are restricted and untested. r²SCAN has no exact exchange, and usually puts barriers too low. Spin–orbit coupling is left out, but for the levels of free O, OH and halogen atoms, which are from separate first-order PBE0 runs in our DFT code.", "thermal_terms": "Ideal gases at 1 bar, of rigid rotors with unscaled harmonic vibrations, each in one conformer. The entropy of modes under about 100 cm⁻¹ is damped by Grimme's formula. All the methods share these terms.", "rates": "Transition-state theory from the free reactants over each saddle, with Eckart's tunnelling. That is in series with their meeting, as hard spheres 5 Å across, and with the products' parting, by detailed balance with such a meeting (or for a single product, with its falling apart at kT/h). They're forward rates, in the limit of high pressure, with any complex in a steady state. An error of 10 kJ/mol changes one eightfold at 300 °C. The shared entropies' error can be tenfold too, and isn't in the spread."}, "known_errors": ["Against measurements on small molecules, ωB97M-V missed three of our five marks. Its reaction enthalpies are off by 7 kJ/mol on average (8%) in 27 cases with no transition metal, which passed, and by 20 (24%) in 14 with one, which missed. Its 16 rates of abstraction are off threefold on average, which passed. Its 12 other rates are off twentyfold, and their changes between like cases by 106%, which missed. The worst are its only two of transition metals: Ti(NMe2)4 with NH3 is ten million times too slow, for no known reason, and Fe(CO)4 with H2, which changes spin, 20,000 times too fast. Its 20 activation energies are off by 7 kJ/mol (42%), which missed. In that order CCSD(T), which lacks that Ti case, is off by 6%, 16%, elevenfold, eightfold and 21%. Four more cases have no calculated rate. Nearly all the rates are of silanes and germanes, and none is of Mo, W, Ru, Rh or Ir, nor of an exchange between centres, a silylation, an addition to an oxo or a transfer of O.", "In 47 random cases with a rate, most of them small, a separate search from other random starts gave one over ten times higher in 1 (2%), by 300,000 times, and over ten times lower in 2.", "DFT refines only the potential's lowest saddle for a stage, unless that fails. "], "molecules": {"Nb(N(CH3)2)5": {"spin": "singlet", "reacting_bonds": ["Nb–N 2.03 Å, order 0.93"], "charges_e": ["Nb +0.85"], "dipole_D": 0.55, "symmetry_number": 2}, "SiH4": {"spin": "singlet", "reacting_bonds": ["H–Si 1.48 Å, order 0.96"], "dipole_D": 0.0, "symmetry_number": 12}, "Nb(N(CH3)2)4(SiH3)": {"spin": "singlet", "reacting_bonds": ["Nb–Si 2.62 Å, order 0.95"], "charges_e": ["Nb +0.73"], "dipole_D": 3.54, "symmetry_number": 1}, "HN(CH3)2": {"spin": "singlet", "reacting_bonds": ["H–N 1.01 Å, order 0.98"], "dipole_D": 1.07, "symmetry_number": 1}}, "reaction_enthalpy_at_298_K_kJ_mol": {"ωB97M-V": 51.9, "PW6B95-D3(BJ)": 49.8, "PBE0-D3(BJ)": 38.5, "r²SCAN-D4": 55.6, "range": "17.1 kJ/mol, 35% of their mean size", "signs": "agree"}, "of_which_zero_point_kJ_mol": 10.1, "reaction_entropy_at_298_K_J_mol_K": 50.8, "ωB97M-V_reaction_free_energy_at_1_bar_kJ_mol": {"100 °C": 33.2, "200 °C": 28.6, "300 °C": 24.0, "400 °C": 19.6}, "paths": [{"whole_spin": "singlet", "tries": 224, "path": "The lowest found. A lower one may exist.", "stages": [{"saddle_between": "the reactants' complex and the products' complex, by descents on the potential, whose saddle is like this one", "imaginary_mode_cm-1": "1412i", "enthalpy_over_the_free_reactants_at_298_K_kJ_mol": {"ωB97M-V": 128.5, "PW6B95-D3(BJ)": 117.3, "PBE0-D3(BJ)": 108.4, "r²SCAN-D4": 110.7, "range": "20.1 kJ/mol, 17% of their mean size", "signs": "agree"}, "of_which_zero_point_kJ_mol": 4.7, "entropy_at_298_K_J_mol_K": -152.1, "parting": ["Nb–N 2.21 Å, order 0.39", "H–Si 1.80 Å, order 0.50"], "forming": ["Nb–Si 3.05 Å, order 0.42", "H–N 1.40 Å, order 0.28"], "other_bonds_between_the_two": ["Nb–H 2.07 Å, order 0.21"], "charge_on_the_first_reactants_atoms_e": 0.15, "structure_Å": "Nb 0.00 0.00 0.00; C -0.90 -2.49 -1.84; H -1.92 -2.33 -1.45; H -0.67 -3.56 -1.72; H -0.92 -2.28 -2.93; N 0.07 -1.67 -1.15; C 1.41 -2.16 -1.46; H 2.19 -1.47 -1.09; H 1.59 -3.15 -1.00; H 1.56 -2.26 -2.55; C 2.96 0.09 0.85; H 3.35 0.79 1.61; H 3.63 -0.79 0.84; H 3.02 0.58 -0.13; N 1.59 -0.29 1.15; C 1.51 -0.97 2.43; H 2.08 -1.92 2.42; H 1.92 -0.34 3.24; H 0.46 -1.21 2.68; C -2.48 -0.44 2.13; H -2.70 0.59 1.79; H -2.14 -0.39 3.18; H -3.43 -1.00 2.12; N -1.49 -1.05 1.25; C -1.50 -2.50 1.40; H -2.47 -2.94 1.12; H -0.71 -2.95 0.79; H -1.32 -2.78 2.46; C 0.95 0.69 -2.89; H 0.47 1.46 -3.52; H 0.45 -0.27 -3.08; H 2.00 0.61 -3.21; N 0.85 1.05 -1.48; C 1.39 2.39 -1.29; H 1.37 2.67 -0.23; H 2.44 2.43 -1.64; H 0.83 3.14 -1.87; C -0.46 2.01 2.21; H -1.40 2.29 2.72; H 0.24 2.87 2.33; H -0.03 1.15 2.74; N -0.67 1.73 0.80; C -1.38 2.81 0.16; H -2.42 2.91 0.53; H -0.87 3.78 0.34; H -1.43 2.66 -0.93; Si -2.69 0.21 -1.42; H -2.01 0.67 -2.67; H -3.62 -0.88 -1.88; H -3.60 1.32 -1.01; H -1.98 -0.61 0.02"}], "lowest_complexes_found": [{"what": "the products' complex", "enthalpy_over_the_free_reactants_at_298_K_kJ_mol": {"ωB97M-V": 14.9, "PW6B95-D3(BJ)": 11.1, "PBE0-D3(BJ)": 13.3, "r²SCAN-D4": 28.6, "range": "17.5 kJ/mol, 103% of their mean size", "signs": "agree"}, "entropy_at_298_K_J_mol_K": -156.4, "parting": ["Nb–N 2.50 Å, order 0.31", "H–Si 4.13 Å, order 0.00"], "forming": ["Nb–Si 2.68 Å, order 0.89", "H–N 1.01 Å, order 0.91"], "charge_on_the_first_reactants_atoms_e": 0.15}]}], "rates": {"°C": [100, 200, 300, 400], "log10_rate_constant_cm3_per_molecule_and_s": {"ωB97M-V": [-31.7, -28.0, -25.5, -23.7], "PW6B95-D3(BJ)": [-30.1, -26.7, -24.5, -22.8], "PBE0-D3(BJ)": [-28.9, -25.8, -23.6, -22.1], "r²SCAN-D4": [-29.2, -26.0, -23.8, -22.3], "range": [2.8, 2.2, 1.9, 1.6]}, "ωB97M-V_log10_chance_per_collision": [-22.3, -18.6, -16.2, -14.4], "ωB97M-V_limited_at_300_°C_by": "a saddle", "ωB97M-V_tunnelling_factor_at_the_highest_saddle": [4.8, 2.4, 1.8, 1.5]}, "run_times": ["search over shapes, conformers and spins, with the learned potential OrbMol-v2, 2 runs (41 to 46 atoms): 276 to 304 s each on 16 vCPUs (AMD EPYC).", "ωB97X-D3(BJ) relaxations and vibrations, and single points in four functionals, in PySCF, 2 runs (41 to 46 atoms): 5,596 to 6,628 s each on 32 vCPUs (AMD EPYC).", "search over shapes, conformers and spins, with the learned potential OrbMol-v2, 2 runs (5 to 10 atoms): 13 to 25 s each on 4 vCPUs (AMD EPYC, Intel Xeon).", "ωB97X-D3(BJ) relaxations and vibrations, and single points in four functionals, in PySCF, 2 runs (5 to 10 atoms): 24 to 95 s each on 4 vCPUs (AMD EPYC).", "search for a reaction's path, with the learned potential OrbMol-v2 (51 atoms): 3,421 s on 16 vCPUs (Intel Xeon).", "ωB97X-D3(BJ) saddle search and vibrations, and single points in four functionals, in PySCF (51 atoms): 16,290 s on 32 vCPUs (Intel Xeon).", "ωB97X-D3(BJ) relaxation of a complex, its vibrations, and single points in four functionals, in PySCF (51 atoms): 15,389 s on 32 vCPUs (AMD EPYC).", "search for a reaction's path, with the learned potential OrbMol-v2 (51 atoms): 4,115 s on 32 vCPUs (AMD EPYC)."]}